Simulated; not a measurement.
{"formula": "Hf4AgN2", "space_group": "Cmcm", "property": "Bader charges", "method": {"name": "r²SCAN, with Bader's analysis of the density", "program": "our DFT code", "known_error": "In our tests on over 100 crystals, our DFT code's and VASP's mean charges of an element differed by 0.01 e in the median, and by about 0.3 e at most, in perchlorates, where our DFT code's match a calculation with all the electrons."}, "notes": ["Sites are numbered by element in the order of the structure's list, and are given only where an element's atoms differ by 0.05 e or more.", "A Bader charge is not an oxidation state: in a salt it's usually smaller, and in an alloy it also counts how the atoms share the space.", "Our own script averages the atoms' charges, and gives any maximum of the density on a bond between two like atoms of a non-metal or metalloid to those atoms.", "Electrons between the atoms, as in an electride, count as an atom's unless the density has a maximum there.", "The values leave out spin–orbit coupling."], "structure": {"cell": {"a": 3.303, "b": 11.174, "c": 11.669}, "sites": [["Hf", "4a", 0, 0, 0], ["Hf", "4c", 0, 0.4176, 0.25], ["Hf", "8f", 0, 0.2592, 0.6041], ["Ag", "4c", 0, 0.1134, 0.25], ["N", "8f", 0, 0.3676, 0.0608]], "relaxed_in": "r²SCAN", "starting_structure": "a guess, made by putting other elements into a known structure and scaling its cell"}, "values": {"mean_charges_e": {"Hf": 1.48, "Ag": -1.87, "N": -2.02}, "charges_of_unlike_sites_e": {"Hf1": 1.72, "Hf2": 1.1, "Hf3": 1.54}, "mean_basin_volumes_Å3": {"Hf": 14.5, "Ag": 24.5, "N": 12.6}}, "ground_state": {"method": "r²SCAN", "program": "our DFT code", "energy_above_hull_meV_per_atom": 60, "magnetic_order": "none"}, "run_times": {"this_property": ["Our DFT code, r²SCAN single point with Bader charges (14 atoms, 450 k-points): 31 s on 16 vCPUs (Intel Xeon)."]}}